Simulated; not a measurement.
{"subject": "Diffusion of Rh's own atoms along the coincidence interface of Rh(111) with Ta-terminated WC-type TaN(0001)", "series": ["Solutes and the host's own atoms diffusing along the coincidence interface of Rh(111) with Ta-terminated WC-type TaN(0001), in which the moving element changes", "Diffusion of the host's own atoms along interfaces of Rh (fcc), in which the liner or cap changes"], "method": "Plane-wave PAW r²SCAN, at a cutoff of 510 eV, with no spin–orbit coupling, zero-point energy, tunnelling or entropy. The periodic cell has 187 sites and one defect, 10.7 Å from its images. Its size is fixed, as are the atoms at its second interface, 13.3 Å away through the Rh and 10.9 Å on the other side. The perfect crystal's cell has 108 sites, and meshes that are about as dense. A learned potential proposed the defect's forms and the hops between them, some of several atoms at once, from 4.5 Å into the Rh, where heights are negative, to 1.0 Å beyond the interface. An optimiser of ours then relaxed on r²SCAN's forces the forms that might be lowest, and the forms and saddles of the lowest routes, aiming at 0.03 eV/Å, on 4 k-points and with a Gaussian smearing of 0.25 eV. Those runs had no spin. Hops in which atoms pass from site to site in a ring round the cell were left out. Each relaxed hop was traced from end to end, in steps that move no atom by more than about 1 Å, so a short one may have no points but its ends and its top. No frequencies were calculated. Each energy is a single point on 25 k-points, with a search for lower electronic states, extrapolated from a smearing of 0.15 eV. There the program solves a few k-points and interpolates to the rest, and the search's trials take a coarser mesh. The other methods are such single points on r²SCAN's deciding structures, on 25 k-points, scaled to their own volume of Rh: PBEsol (480 eV, lengths × 0.9943) and RPBE (480 eV, lengths × 1.0142). Lengths, charges and moments are r²SCAN's. A route is a chain of hops that carries the defect on without end, at least partly along the named direction, and its migration barrier is its highest point over that defect's lowest form. An activation energy adds the cost of forming that defect, with the host's atoms taken from or given to the perfect crystal.", "known_errors": "In random cases without a gap, a second search, twice as hard and on another potential, changed the easiest direction's value by 0.03 eV on average (2% of the mean value), and by over 0.1 eV in 4 of 32, and the other direction's by 0.02 eV on average (1% of the mean value), and by over 0.1 eV in 3 of 32. In tests, mostly of metals' grain boundaries, a new search in a cell of about twice the area changed the easiest direction's value by 0.15 eV on average (8% of the mean value), and by over 0.1 eV in 7 of 12, and the other direction's by 0.13 eV on average (6% of the mean value), and by over 0.1 eV in 3 of 11. One ordered boundary or interface at 0 K isn't a real one, which is more disordered and has many routes.", "lab_check": "This sort missed its lab check, of activation energies along wires' interfaces. Differences between liners or caps were off by 0.39 eV, or 128% of their measured size. Real liners and caps are often amorphous, and ours are crystals.", "clean_interface": {"method": "r²SCAN", "surface_cells_of_wire_and_partner": [16, 13], "angle_between_their_shortest_lattice_vectors_deg": 13.9, "wire_strain_percent": 0, "partner_principal_strains_percent": [1.5, 1.5], "wire_thickness_A": 13.3, "partner_thickness_A": 10.9, "wire_atoms_in_a_full_layer": 16, "wire_atoms_added_at_the_interface": 0, "wires_outer_layers": [{"atoms": 16, "spacing_from_the_partners_first_layer_A": 2.23}], "pairs_across_the_interface": {"Rh-N": {"shortest_A": 3.6}, "Rh-Ta": {"shortest_A": 2.46, "within_3.74_A": {"pairs_per_nm2": 54.0, "mean_A": 2.97}}}, "work_of_separation_J_m2": 5.8, "work_of_parting_one_layer_within_the_wire_J_m2": 3.48, "found_by": "learned potentials' searches over translations and the number of the wire's atoms, with the lowest forms relaxed in r²SCAN. The orientation and termination were chosen, and the interface was kept sharp."}, "in_the_perfect_crystal": [{"defect": "the Rh vacancy", "searched": {"PET-MAD": {"starts": 5, "forms": 1, "paths": 1}, "r²SCAN": {"forms": 1, "paths": 1}}, "forms": [{"form": "A", "emptiest_Rh_site_before_it_was_emptied": {"neighbours_A": {"Rh": [2.69, 2.69, 2.69, 2.69, 2.69, 2.69, 2.69, 2.69, 2.69, 2.69, 2.69, 2.69]}, "next_atom_beyond_those_A": 3.8, "Voronoi_volume_A3": 13.7}, "nearest_atom_to_that_site_now_A": 2.64, "over_the_lowest_form_eV": {"r²SCAN": 0.0}}], "formation_energy_eV": {"r²SCAN": 1.81, "PBEsol": 2.05, "RPBE": 1.7}, "main_hops": [{"hop": 1, "between_forms": ["A", "A"], "atoms_that_move_A": [["Rh", 2.6]], "Rh_at_the_top": {"neighbours_A": {"Rh": [2.46, 2.46, 2.46, 2.46, 2.9, 2.9, 2.9, 2.9]}, "next_atom_beyond_those_A": 3.53, "Voronoi_volume_A3": 17.2, "Bader_charge_e": 0.08}, "top_over_its_two_ends_eV": {"r²SCAN": [1.89, 1.89]}, "top_over_the_lowest_form_eV": {"r²SCAN": 1.89}}], "lowest_route_in_any_direction": {"hops_in_a_repeat": 1, "repeat_A": 2.69, "highest_hop": 1, "migration_barrier_eV": {"r²SCAN": 1.89, "PBEsol": 2.03, "RPBE": 1.74}}}, {"defect": "the Rh interstitial", "searched": {"PET-MAD": {"starts": 40, "forms": 3, "paths": 820}, "r²SCAN": {"forms": 3, "paths": 1, "further_tops_looked_at": 4}}, "forms": [{"form": "A", "Rh_atom_farthest_off_a_site": {"neighbours_A": {"Rh": [2.32, 2.32, 2.32, 2.32, 2.32, 2.32]}, "next_atom_beyond_those_A": 3.26, "Voronoi_volume_A3": 12.1, "from_the_nearest_Rh_site_A": 1.9, "Bader_charge_e": -0.0}, "host_atoms_well_off_their_sites": 1, "over_the_lowest_form_eV": {"r²SCAN": 0.0}}, {"form": "B", "Rh_atom_farthest_off_a_site": {"neighbours_A": {"Rh": [2.17, 2.36, 2.36, 2.37, 2.37, 2.73, 2.86, 2.87, 2.88, 2.88]}, "next_atom_beyond_those_A": 3.76, "Voronoi_volume_A3": 12.3, "from_the_nearest_Rh_site_A": 1.09, "Bader_charge_e": -0.01}, "host_atoms_well_off_their_sites": 2, "over_the_lowest_form_eV": {"r²SCAN": 0.24}}], "formation_energy_eV": {"r²SCAN": 6.5, "PBEsol": 7.09, "RPBE": 5.99}, "main_hops": [{"hop": 1, "between_forms": ["B", "A"], "atoms_that_move_A": [["Rh", 0.81]], "Rh_at_the_top": {"neighbours_A": {"Rh": [2.18, 2.33, 2.34, 2.34, 2.35, 2.58]}, "next_atom_beyond_those_A": 2.95, "Voronoi_volume_A3": 12.1, "Bader_charge_e": -0.0}, "top_over_its_two_ends_eV": {"r²SCAN": [0.02, 0.26]}, "top_over_the_lowest_form_eV": {"r²SCAN": 0.26}}], "lowest_route_in_any_direction": {"hops_in_a_repeat": 2, "repeat_A": 3.8, "highest_hop": 1, "migration_barrier_eV": {"r²SCAN": 0.26, "PBEsol": 0.18, "RPBE": 0.19}}}], "at_the_interface": [{"defect": "the Rh vacancy", "searched": {"PET-MAD": {"starts": 44, "forms": 15, "paths": 132}, "r²SCAN": {"forms": 11, "paths": 7, "further_tops_looked_at": 8}}, "forms": [{"form": "A", "emptiest_Rh_site_before_it_was_emptied": {"height_A": -1.27, "neighbours_A": {"Ta": [2.46], "Rh": [2.62, 2.63, 2.64, 2.66, 2.66, 2.68, 2.7, 2.71, 2.72]}, "next_atom_beyond_those_A": 3.44, "Voronoi_volume_A3": 14.2}, "nearest_atom_to_that_site_now_A": 2.29, "over_the_lowest_form_eV": {"r²SCAN": 0.0}}, {"form": "B", "emptiest_Rh_site_before_it_was_emptied": {"height_A": -3.44, "neighbours_A": {"Rh": [2.63, 2.63, 2.66, 2.67, 2.68, 2.68, 2.69, 2.7, 2.71, 2.71, 2.73, 2.76]}, "next_atom_beyond_those_A": 3.74, "Voronoi_volume_A3": 13.7}, "nearest_atom_to_that_site_now_A": 2.49, "over_the_lowest_form_eV": {"r²SCAN": 0.14}}, {"form": "C", "emptiest_Rh_site_before_it_was_emptied": {"height_A": -3.38, "neighbours_A": {"Rh": [2.65, 2.66, 2.67, 2.68, 2.68, 2.69, 2.69, 2.7, 2.7, 2.73, 2.79, 2.86]}, "next_atom_beyond_those_A": 3.75, "Voronoi_volume_A3": 14.0}, "nearest_atom_to_that_site_now_A": 2.57, "over_the_lowest_form_eV": {"r²SCAN": 0.27}}, {"form": "D", "emptiest_Rh_site_before_it_was_emptied": {"height_A": -3.39, "neighbours_A": {"Rh": [2.64, 2.66, 2.66, 2.67, 2.67, 2.67, 2.7, 2.7, 2.73, 2.73, 2.73, 2.82]}, "next_atom_beyond_those_A": 3.74, "Voronoi_volume_A3": 13.9}, "nearest_atom_to_that_site_now_A": 2.36, "over_the_lowest_form_eV": {"r²SCAN": 0.29}}, {"form": "E", "emptiest_Rh_site_before_it_was_emptied": {"height_A": -1.13, "neighbours_A": {"Ta": [2.48, 3.06, 3.14], "Rh": [2.61, 2.62, 2.69, 2.7, 2.71, 2.75, 2.76, 2.77, 2.8]}, "next_atom_beyond_those_A": 3.75, "Voronoi_volume_A3": 14.5}, "nearest_atom_to_that_site_now_A": 1.93, "over_the_lowest_form_eV": {"r²SCAN": 0.36}}, {"form": "F", "emptiest_Rh_site_before_it_was_emptied": {"height_A": -3.36, "neighbours_A": {"Rh": [2.66, 2.67, 2.67, 2.67, 2.68, 2.68, 2.71, 2.71, 2.74, 2.75, 2.75, 2.77]}, "next_atom_beyond_those_A": 3.66, "Voronoi_volume_A3": 14.0}, "nearest_atom_to_that_site_now_A": 2.6, "over_the_lowest_form_eV": {"r²SCAN": 0.38}}, {"form": "G", "emptiest_Rh_site_before_it_was_emptied": {"height_A": -1.07, "neighbours_A": {"Ta": [2.56, 2.81, 3.15], "Rh": [2.58, 2.63, 2.72, 2.72, 2.73, 2.73, 2.75, 2.8, 2.82]}, "next_atom_beyond_those_A": 3.65, "Voronoi_volume_A3": 14.5}, "nearest_atom_to_that_site_now_A": 2.34, "over_the_lowest_form_eV": {"r²SCAN": 0.66}}, {"form": "H", "emptiest_Rh_site_before_it_was_emptied": {"height_A": -1.08, "neighbours_A": {"Rh": [2.58, 2.66, 2.66, 2.69, 2.75, 2.75, 2.76, 2.79, 2.88], "Ta": [2.67, 2.69, 3.06]}, "next_atom_beyond_those_A": 3.8, "Voronoi_volume_A3": 14.4}, "nearest_atom_to_that_site_now_A": 2.36, "over_the_lowest_form_eV": {"r²SCAN": 0.75}}], "formation_energy_eV": {"r²SCAN": 1.31, "PBEsol": 1.4, "RPBE": 1.26}, "main_hops": [{"hop": 1, "between_forms": ["E", "A"], "atoms_that_move_A": [["Rh", 1.74]], "Rh_at_the_top": {"height_A": -0.93, "neighbours_A": {"Ta": [2.46, 2.73, 2.76], "Rh": [2.53, 2.6, 2.61]}, "next_atom_beyond_those_A": 3.06, "Voronoi_volume_A3": 17.3, "Bader_charge_e": -0.56}, "top_over_its_two_ends_eV": {"r²SCAN": [0.37, 0.73]}, "top_over_the_lowest_form_eV": {"r²SCAN": 0.73}}, {"hop": 2, "between_forms": ["A", "G"], "atoms_that_move_A": [["Rh", 2.75]], "Rh_at_the_top": {"height_A": -0.91, "neighbours_A": {"Ta": [2.41, 2.71, 2.86], "Rh": [2.51, 2.58, 2.63, 3.03]}, "next_atom_beyond_those_A": 3.11, "Voronoi_volume_A3": 17.1, "Bader_charge_e": -0.6}, "top_over_its_two_ends_eV": {"r²SCAN": [1.05, 0.39]}, "top_over_the_lowest_form_eV": {"r²SCAN": 1.05}}, {"hop": 3, "between_forms": ["E", "H"], "atoms_that_move_A": [["Rh", 2.63]], "Rh_at_the_top": {"height_A": -0.99, "neighbours_A": {"Ta": [2.5, 2.75, 3.05], "Rh": [2.57, 2.62, 2.65, 2.77, 2.83, 3.03]}, "next_atom_beyond_those_A": 3.17, "Voronoi_volume_A3": 17.0, "Bader_charge_e": -0.47}, "top_over_its_two_ends_eV": {"r²SCAN": [0.86, 0.46]}, "top_over_the_lowest_form_eV": {"r²SCAN": 1.21}}, {"hop": 4, "between_forms": ["H", "G"], "atoms_that_move_A": [["Rh", 2.12]], "Rh_at_the_top": {"height_A": -0.97, "neighbours_A": {"Rh": [2.57, 2.6, 2.7], "Ta": [2.58, 2.59]}, "next_atom_beyond_those_A": 3.02, "Voronoi_volume_A3": 17.9, "Bader_charge_e": -0.49}, "top_over_its_two_ends_eV": {"r²SCAN": [0.64, 0.73]}, "top_over_the_lowest_form_eV": {"r²SCAN": 1.39}}], "lowest_route_along_[-101]": {"hops_in_a_repeat": 5, "repeat_A": {"[-101]": 5.37, "[1-21]": 9.31}, "highest_hop": 4, "migration_barrier_eV": {"r²SCAN": 1.39, "PBEsol": 1.59, "RPBE": 1.26}}, "lowest_route_along_[1-21]": {"hops_in_a_repeat": 5, "repeat_A": {"[-101]": 5.37, "[1-21]": 9.31}, "highest_hop": 4, "migration_barrier_eV": {"r²SCAN": 1.39, "PBEsol": 1.59, "RPBE": 1.26}}}, {"defect": "the Rh interstitial", "searched": {"PET-MAD": {"starts": 169, "forms": 22, "paths": 529}, "r²SCAN": {"forms": 6, "paths": 6, "further_tops_looked_at": 8}}, "forms": [{"form": "A", "Rh_atom_farthest_off_a_site": {"height_A": 0.63, "neighbours_A": {"N": [2.13], "Ta": [2.3, 2.36, 2.39], "Rh": [2.53, 2.56, 2.56]}, "next_atom_beyond_those_A": 3.35, "Voronoi_volume_A3": 13.2, "from_the_nearest_Rh_site_A": 2.28, "Bader_charge_e": -0.49}, "host_atoms_well_off_their_sites": 2, "over_the_lowest_form_eV": {"r²SCAN": 0.0}}, {"form": "B", "Rh_atom_farthest_off_a_site": {"height_A": -0.46, "neighbours_A": {"Rh": [2.28, 2.38, 2.41, 2.79, 2.92], "Ta": [2.29, 2.52, 2.81]}, "next_atom_beyond_those_A": 3.3, "Voronoi_volume_A3": 13.6, "from_the_nearest_Rh_site_A": 1.29, "Bader_charge_e": -0.75}, "host_atoms_well_off_their_sites": 2, "over_the_lowest_form_eV": {"r²SCAN": 0.33}}, {"form": "C", "Rh_atom_farthest_off_a_site": {"height_A": -0.6, "neighbours_A": {"Rh": [2.25, 2.26, 2.38], "Ta": [2.44, 2.52, 2.64]}, "next_atom_beyond_those_A": 2.84, "Voronoi_volume_A3": 13.2, "from_the_nearest_Rh_site_A": 1.42, "Bader_charge_e": -0.58}, "host_atoms_well_off_their_sites": 2, "over_the_lowest_form_eV": {"r²SCAN": 0.5}}, {"form": "D", "Rh_atom_farthest_off_a_site": {"height_A": -2.17, "neighbours_A": {"Rh": [2.21, 2.32, 2.32, 2.38, 2.5, 2.58, 2.66]}, "next_atom_beyond_those_A": 2.98, "Voronoi_volume_A3": 12.6, "from_the_nearest_Rh_site_A": 1.52, "Bader_charge_e": -0.05}, "host_atoms_well_off_their_sites": 2, "over_the_lowest_form_eV": {"r²SCAN": 0.64}}], "formation_energy_eV": {"r²SCAN": 4.89, "PBEsol": 4.99, "RPBE": 4.3}, "main_hops": [{"hop": 1, "between_forms": ["B", "B"], "atoms_that_move_A": [["Rh", 0.98], ["Rh", 0.92]], "Rh_at_the_top": {"height_A": -0.17, "neighbours_A": {"Rh": [2.32, 2.33, 2.36], "Ta": [2.34, 2.39, 2.44]}, "next_atom_beyond_those_A": 3.05, "Voronoi_volume_A3": 13.2, "Bader_charge_e": -0.81}, "top_over_its_two_ends_eV": {"r²SCAN": [0.18, 0.18]}, "top_over_the_lowest_form_eV": {"r²SCAN": 0.51}}, {"hop": 2, "between_forms": ["B", "C"], "atoms_that_move_A": [["Rh", 1.39], ["Rh", 1.21], ["Rh", 1.04]], "Rh_at_the_top": {"height_A": -0.35, "neighbours_A": {"Rh": [2.28, 2.33, 2.37], "Ta": [2.37, 2.39, 2.6]}, "next_atom_beyond_those_A": 2.87, "Voronoi_volume_A3": 13.1, "Bader_charge_e": -0.77}, "top_over_its_two_ends_eV": {"r²SCAN": [0.3, 0.13]}, "top_over_the_lowest_form_eV": {"r²SCAN": 0.63}}, {"hop": 3, "between_forms": ["D", "C"], "atoms_that_move_A": [["Rh", 1.8], ["Rh", 1.64], ["Rh", 1.15]], "Rh_at_the_top": {"height_A": -0.87, "neighbours_A": {"Rh": [2.26, 2.3, 2.34]}, "next_atom_beyond_those_A": 2.58, "Voronoi_volume_A3": 13.4, "Bader_charge_e": -0.49}, "top": "A saddle that converged only to 0.13 eV/Å.", "top_over_its_two_ends_eV": {"r²SCAN": [0.14, 0.27]}, "top_over_the_lowest_form_eV": {"r²SCAN": 0.78}}, {"hop": 4, "between_forms": ["B", "D"], "atoms_that_move_A": [["Rh", 2.87], ["Rh", 2.15], ["Rh", 0.93], ["Rh", 0.92]], "Rh_at_the_top": {"height_A": -0.63, "neighbours_A": {"Rh": [2.3, 2.44, 2.54, 2.58], "Ta": [2.32, 2.59]}, "next_atom_beyond_those_A": 2.91, "Voronoi_volume_A3": 13.9, "Bader_charge_e": -0.66}, "top_over_its_two_ends_eV": {"r²SCAN": [0.56, 0.25]}, "top_over_the_lowest_form_eV": {"r²SCAN": 0.89}}], "lowest_route_along_[-101]": {"hops_in_a_repeat": 4, "repeat_A": {"[-101]": 10.75, "[1-21]": 0.0}, "highest_hop": 4, "migration_barrier_eV": {"r²SCAN": 0.89, "PBEsol": 1.25, "RPBE": 0.87}}, "lowest_route_along_[1-21]": {"hops_in_a_repeat": 4, "repeat_A": {"[-101]": 5.37, "[1-21]": 9.31}, "highest_hop": 4, "migration_barrier_eV": {"r²SCAN": 0.89, "PBEsol": 1.25, "RPBE": 0.87}}}], "result": {"in the perfect crystal": {"carried_in_r²SCAN_by": "the Rh vacancy", "activation_energy_eV": {"r²SCAN": 3.7, "PBEsol": 4.07, "RPBE": 3.44}}, "along [-101]": {"carried_in_r²SCAN_by": "the Rh vacancy", "activation_energy_eV": {"r²SCAN": 2.7, "PBEsol": 2.99, "RPBE": 2.51}}, "along [1-21]": {"carried_in_r²SCAN_by": "the Rh vacancy", "activation_energy_eV": {"r²SCAN": 2.7, "PBEsol": 2.99, "RPBE": 2.51}}, "easiest_direction_less_the_perfect_crystal_eV": {"r²SCAN": -1.01, "PBEsol": -1.09, "RPBE": -0.93}, "agreement": "The methods agree on the sign. In r²SCAN, PBEsol and RPBE the activation energy is lower along the interface. They span 0.16 eV, or 15% of the largest.", "log10_rates": {"about": "The common logarithm of (kT/h) exp(−E/kT), per second, with that activation energy as E. The prefactor is assumed, and entropies and correlation are left out, so it may be off by a few powers of ten.", "at_100_C": {"easiest direction": {"r²SCAN": -23.6, "PBEsol": -27.5, "RPBE": -21.0, "spread": 6.5}, "perfect crystal": {"r²SCAN": -37.1, "PBEsol": -42.1, "RPBE": -33.6, "spread": 8.5}}, "at_400_C": {"easiest direction": {"r²SCAN": -7.1, "PBEsol": -9.2, "RPBE": -5.6, "spread": 3.6}, "perfect crystal": {"r²SCAN": -14.6, "PBEsol": -17.3, "RPBE": -12.6, "spread": 4.7}}}}, "structures": {"of": "the Rh vacancy, at the interface, relaxed in r²SCAN", "cell_A": [[10.7495, 0.0, 0.0], [-5.3747, 9.3093, 0.0], [-5.3747, 3.1031, 24.1894]], "interface_at_z_A": 12.09, "symbols": "N N N N N N N N N N N N N Ta Ta Ta Ta Ta Ta Ta Ta Ta Ta Ta Ta Ta Rh Rh Rh Rh Rh Rh Rh Rh Rh Rh Rh Rh Rh Rh Rh Rh Ta Ta Ta Ta Ta Ta Ta Ta Ta Ta Ta Ta Ta N N N N N N N N N N N N N Ta Ta Ta Ta Ta Ta Ta Ta Ta Ta Ta Ta Ta N N N N N N N N N N N N N Ta Ta Ta Ta Ta Ta Ta Ta Ta Ta Ta Ta Ta Rh Rh Rh Rh Rh Rh Rh Rh Rh Rh Rh Rh Rh Rh Rh Rh Rh Rh Rh Rh Rh Rh Rh Rh Rh Rh Rh Rh Rh Rh Rh Rh Rh Rh Rh Rh Rh Rh Rh Rh Rh Rh Rh Rh Rh Rh Rh Rh Rh Rh Rh Rh Rh Rh Rh Rh Rh Rh Rh Rh Rh Rh Rh Rh Rh Rh Rh Rh Rh Rh Rh Rh Rh Rh Rh Rh Rh Rh Rh", "lowest_form_A": [[-4.19, 4.28, 20.4], [-6.25, 6.43, 20.37], [3.67, 3.55, 20.37], [2.47, 8.57, 20.37], [1.62, 5.72, 20.35], [0.8, 2.88, 20.37], [0.4, 10.71, 20.4], [-0.43, 7.85, 20.37], [-1.28, 5.03, 20.37], [-7.46, 11.48, 20.4], [-2.5, 10.01, 20.39], [-3.35, 7.15, 20.39], [-5.4, 9.31, 20.39], [-2.53, 3.9, 21.87], [-4.65, 5.93, 21.86], [5.28, 3.03, 21.87], [-6.62, 8.07, 21.86], [3.23, 5.2, 21.83], [-2.97, 11.68, 21.86], [-8.63, 10.22, 21.87], [1.27, 7.37, 21.83], [0.37, 4.59, 21.83], [-5.81, 11.04, 21.86], [-0.8, 9.49, 21.86], [-1.66, 6.72, 21.86], [-3.75, 8.82, 21.84], [0.38, 0.38, 0.05], [-6.38, 5.85, 24.04], [-7.96, 8.1, 24.03], [-3.88, 7.31, 0.05], [3.0, 0.16, 0.05], [-3.61, 5.72, 24.09], [-5.05, 8.05, 24.04], [-6.5, 10.25, 24.09], [0.36, 3.27, 24.04], [-1.03, 5.54, 24.03], [-2.44, 8.08, 24.04], [-3.77, 10.33, 24.04], [3.1, 3.51, 24.03], [1.62, 5.72, 23.97], [0.14, 8.04, 24.04], [-1.14, 10.49, 24.09], [-2.59, 3.88, 13.2], [-4.66, 5.94, 13.2], [5.22, 3.05, 13.22], [-6.65, 8.11, 13.19], [3.22, 5.21, 13.24], [2.36, 2.38, 13.22], [2.02, 10.27, 13.05], [1.26, 7.38, 13.22], [0.35, 4.59, 13.24], [-0.49, 1.76, 13.19], [-0.85, 9.48, 13.21], [-1.7, 6.7, 13.21], [-3.78, 8.83, 13.2], [-4.23, 4.29, 14.67], [4.48, 6.44, 14.69], [3.64, 3.56, 14.71], [2.44, 8.61, 14.64], [1.6, 5.72, 14.72], [0.76, 2.88, 14.7], [0.35, 10.72, 14.64], [-0.46, 7.85, 14.69], [-1.31, 5.02, 14.69], [-2.14, 2.16, 14.62], [-2.54, 10.02, 14.67], [-3.37, 7.15, 14.66], [-5.43, 9.33, 14.66], [-2.55, 3.82, 16.08], [-4.61, 5.96, 16.09], [5.32, 3.09, 16.09], [-6.67, 8.12, 16.08], [3.25, 5.25, 16.1], [2.42, 2.38, 16.1], [2.02, 10.26, 16.05], [1.19, 7.4, 16.09], [0.35, 4.53, 16.1], [-5.85, 10.98, 16.08], [-0.88, 9.54, 16.09], [-1.71, 6.68, 16.09], [-3.78, 8.83, 16.08], [-4.19, 4.29, 17.53], [-6.25, 6.44, 17.53], [3.68, 3.56, 17.53], [2.44, 8.6, 17.52], [1.61, 5.72, 17.53], [0.78, 2.86, 17.53], [0.38, 10.73, 17.52], [-0.46, 7.87, 17.53], [-1.3, 5.01, 17.53], [-7.5, 11.45, 17.52], [-2.52, 10.01, 17.53], [-3.36, 7.15, 17.53], [-5.42, 9.31, 17.52], [-2.53, 3.81, 18.97], [-4.6, 5.96, 18.97], [5.34, 3.08, 18.98], [-6.65, 8.11, 18.96], [3.27, 5.24, 18.96], [-2.93, 11.68, 18.97], [-8.71, 10.26, 18.97], [1.21, 7.39, 18.96], [0.37, 4.53, 18.96], [-5.83, 10.98, 18.97], [-0.86, 9.53, 18.97], [-1.7, 6.68, 18.97], [-3.76, 8.82, 18.97], [-3.72, 8.81, 2.25], [0.32, 1.89, 2.19], [-1.06, 4.18, 2.15], [-2.43, 6.48, 2.18], [-0.99, 8.78, 2.18], [3.04, 1.79, 2.18], [1.67, 4.16, 2.13], [0.31, 6.48, 2.13], [1.7, 8.83, 2.14], [5.72, 1.81, 2.14], [4.34, 4.11, 2.14], [3.0, 6.49, 2.13], [4.36, 8.86, 2.18], [8.38, 1.87, 2.14], [7.0, 4.14, 2.14], [5.64, 6.46, 2.19], [-2.35, 8.03, 4.38], [1.68, 1.06, 4.39], [0.34, 3.4, 4.36], [-1.01, 5.71, 4.35], [0.35, 8.02, 4.34], [4.38, 1.04, 4.36], [3.02, 3.37, 4.36], [1.68, 5.71, 4.35], [3.02, 8.03, 4.34], [7.06, 1.04, 4.34], [5.7, 3.37, 4.34], [4.34, 5.69, 4.35], [-5.06, 8.03, 4.38], [-1.01, 1.07, 4.35], [-2.35, 3.39, 4.33], [-3.72, 5.7, 4.36], [-0.98, 7.26, 6.56], [-2.34, 9.59, 6.55], [1.68, 2.61, 6.56], [0.36, 4.93, 6.57], [1.69, 7.25, 6.57], [0.35, 9.59, 6.53], [4.38, 2.6, 6.55], [3.04, 4.92, 6.57], [4.37, 7.23, 6.55], [3.03, 9.56, 6.52], [7.07, 2.59, 6.51], [5.73, 4.92, 6.54], [-3.68, 7.25, 6.55], [-5.04, 9.57, 6.55], [-1.0, 2.59, 6.54], [-2.32, 4.93, 6.53], [0.35, 6.49, 8.78], [-1.0, 8.86, 8.74], [3.04, 1.83, 8.74], [1.72, 4.14, 8.78], [3.05, 6.48, 8.77], [1.66, 8.82, 8.76], [5.76, 1.83, 8.74], [4.43, 4.17, 8.76], [-4.97, 6.47, 8.74], [4.38, 8.76, 8.72], [8.41, 1.76, 8.7], [-3.6, 4.14, 8.7], [-2.3, 6.5, 8.73], [-3.67, 8.8, 8.73], [0.34, 1.77, 8.76], [-0.95, 4.12, 8.73], [1.7, 5.69, 11.11], [0.3, 8.06, 10.99], [-0.92, 10.49, 10.98], [3.18, 3.48, 11.06], [4.43, 5.77, 11.02], [2.9, 8.04, 10.98], [5.89, 3.41, 10.89], [-3.52, 5.67, 10.99], [-4.98, 7.99, 11.02], [-6.45, 10.21, 10.94], [-2.23, 3.21, 10.86], [-0.92, 5.57, 11.03], [-2.31, 8.07, 11.02], [-3.67, 10.34, 11.01], [0.47, 3.28, 11.05]], "top_of_the_easiest_route_A": [[-4.19, 4.28, 20.4], [-6.25, 6.43, 20.37], [3.67, 3.55, 20.37], [2.47, 8.57, 20.37], [1.62, 5.72, 20.35], [0.8, 2.88, 20.37], [0.4, 10.71, 20.4], [-0.43, 7.85, 20.37], [-1.28, 5.03, 20.37], [-7.46, 11.48, 20.4], [-2.5, 10.01, 20.39], [-3.35, 7.15, 20.39], [-5.4, 9.31, 20.39], [-2.53, 3.9, 21.87], [-4.65, 5.93, 21.86], [5.28, 3.03, 21.87], [-6.62, 8.07, 21.86], [3.23, 5.2, 21.83], [-2.97, 11.68, 21.86], [-8.63, 10.22, 21.87], [1.27, 7.37, 21.83], [0.37, 4.59, 21.83], [-5.81, 11.04, 21.86], [-0.8, 9.49, 21.86], [-1.66, 6.72, 21.86], [-3.75, 8.82, 21.84], [0.38, 0.38, 0.05], [-6.38, 5.85, 24.04], [-7.96, 8.1, 24.03], [-3.88, 7.31, 0.05], [3.0, 0.16, 0.05], [-3.61, 5.72, 24.09], [-5.05, 8.05, 24.04], [-6.5, 10.25, 24.09], [0.36, 3.27, 24.04], [-1.03, 5.54, 24.03], [-2.44, 8.08, 24.04], [-3.77, 10.33, 24.04], [3.1, 3.51, 24.03], [1.62, 5.72, 23.97], [0.14, 8.04, 24.04], [-1.14, 10.49, 24.09], [-2.51, 3.94, 13.22], [-4.6, 6.02, 13.22], [5.28, 3.12, 13.19], [-6.62, 8.2, 13.23], [3.3, 5.33, 13.16], [2.43, 2.42, 13.14], [2.1, 10.31, 13.2], [1.25, 7.42, 13.26], [0.38, 4.61, 13.24], [-0.45, 1.79, 13.19], [-0.79, 9.54, 13.2], [-1.65, 6.75, 13.22], [-3.76, 8.85, 13.19], [-4.18, 4.33, 14.67], [4.52, 6.49, 14.69], [3.68, 3.62, 14.65], [2.47, 8.63, 14.7], [1.65, 5.76, 14.7], [0.81, 2.9, 14.67], [0.4, 10.76, 14.66], [-0.42, 7.89, 14.71], [-1.26, 5.06, 14.7], [-2.08, 2.21, 14.68], [-2.5, 10.04, 14.64], [-3.33, 7.18, 14.69], [-5.4, 9.36, 14.68], [-2.51, 3.85, 16.1], [-4.58, 5.99, 16.1], [5.35, 3.12, 16.08], [-6.64, 8.15, 16.1], [3.28, 5.27, 16.08], [2.46, 2.4, 16.07], [2.05, 10.3, 16.09], [1.22, 7.42, 16.11], [0.39, 4.56, 16.1], [-5.81, 11.01, 16.09], [-0.85, 9.57, 16.08], [-1.68, 6.71, 16.1], [-3.74, 8.86, 16.08], [-4.17, 4.3, 17.53], [-6.23, 6.46, 17.53], [3.7, 3.58, 17.52], [2.46, 8.62, 17.54], [1.63, 5.74, 17.53], [0.8, 2.88, 17.52], [0.39, 10.75, 17.53], [-0.44, 7.89, 17.53], [-1.27, 5.03, 17.54], [-7.47, 11.48, 17.53], [-2.5, 10.04, 17.52], [-3.34, 7.18, 17.53], [-5.4, 9.33, 17.53], [-2.52, 3.83, 18.98], [-4.58, 5.97, 18.97], [5.34, 3.1, 18.97], [-6.64, 8.12, 18.97], [3.28, 5.25, 18.96], [-2.92, 11.69, 18.96], [-8.7, 10.27, 18.98], [1.22, 7.4, 18.96], [0.38, 4.54, 18.96], [-5.81, 10.99, 18.97], [-0.85, 9.54, 18.97], [-1.69, 6.69, 18.97], [-3.75, 8.84, 18.97], [-3.76, 8.78, 2.25], [0.27, 1.86, 2.19], [-1.11, 4.15, 2.14], [-2.47, 6.44, 2.17], [-1.03, 8.74, 2.18], [2.99, 1.76, 2.18], [1.62, 4.13, 2.13], [0.26, 6.44, 2.13], [1.65, 8.79, 2.14], [5.67, 1.77, 2.14], [4.3, 4.08, 2.13], [2.96, 6.46, 2.13], [4.32, 8.83, 2.17], [8.33, 1.83, 2.14], [6.96, 4.11, 2.14], [5.6, 6.43, 2.18], [-2.42, 7.97, 4.39], [1.6, 1.01, 4.39], [0.26, 3.35, 4.36], [-1.07, 5.66, 4.35], [0.28, 7.96, 4.35], [4.3, 0.98, 4.36], [2.94, 3.33, 4.34], [1.61, 5.65, 4.33], [2.96, 7.97, 4.35], [7.0, 0.98, 4.34], [5.63, 3.31, 4.33], [4.28, 5.64, 4.34], [-5.12, 7.98, 4.38], [-1.08, 1.01, 4.36], [-2.42, 3.34, 4.34], [-3.78, 5.65, 4.34], [-1.07, 7.19, 6.57], [-2.44, 9.52, 6.56], [1.58, 2.55, 6.56], [0.27, 4.86, 6.57], [1.6, 7.16, 6.58], [0.24, 9.5, 6.53], [4.27, 2.54, 6.51], [2.94, 4.86, 6.56], [4.29, 7.15, 6.54], [2.93, 9.48, 6.53], [6.98, 2.52, 6.5], [5.65, 4.84, 6.51], [-3.76, 7.18, 6.54], [-5.14, 9.5, 6.55], [-1.1, 2.52, 6.54], [-2.4, 4.86, 6.52], [0.23, 6.39, 8.78], [-1.16, 8.76, 8.78], [2.87, 1.75, 8.72], [1.63, 4.09, 8.78], [2.99, 6.38, 8.86], [1.55, 8.7, 8.73], [5.57, 1.74, 8.65], [4.32, 4.06, 8.69], [-5.06, 6.35, 8.7], [4.29, 8.64, 8.71], [8.29, 1.65, 8.7], [-3.71, 4.05, 8.65], [-2.43, 6.39, 8.74], [-3.81, 8.71, 8.74], [0.21, 1.68, 8.76], [-1.06, 4.02, 8.76], [1.52, 5.68, 11.08], [-0.07, 7.89, 11.11], [-1.24, 10.53, 10.98], [3.25, 3.77, 11.12], [4.93, 6.92, 11.12], [2.59, 7.99, 11.11], [1.36, 10.24, 10.85], [5.77, 3.32, 10.77], [-3.58, 5.42, 11.0], [-6.51, 9.96, 10.98], [-2.24, 2.99, 10.97], [-1.03, 5.39, 11.09], [-2.63, 7.88, 11.0], [-3.89, 10.16, 11.04], [0.5, 3.21, 11.05]]}, "run_times": ["search for forms and paths on the learned potential PET-MAD, 2 runs (186 to 188 atoms): 1,486 to 3,747 s each on 16 vCPUs (AMD EPYC).", "r²SCAN relaxations of forms, paths and saddles in the DFT code, 38 runs (186 to 188 atoms): 458 to 12,713 s each on 16 vCPUs (AMD EPYC, Intel Xeon, Intel Xeon 6975P-C).", "search for forms and paths on the learned potential PET-MAD, 20 runs (107 to 188 atoms): 2 to 3,936 s each on 8 vCPUs (AMD EPYC, Intel Xeon).", "r²SCAN single point, with a search for lower electronic states, in the DFT code, 21 runs (108 to 188 atoms): 38 to 117 s each on one H100.", "PBEsol stresses of the perfect crystal, for its lattice, in the DFT code (1 atoms): 6 s on 16 vCPUs (AMD EPYC).", "PBEsol single point, with a search for lower electronic states, in the DFT code, 4 runs (186 to 188 atoms): 50 to 69 s each on one H100.", "RPBE stresses of the perfect crystal, for its lattice, in the DFT code (1 atoms): 5 s on 16 vCPUs (AMD EPYC).", "RPBE single point, with a search for lower electronic states, in the DFT code, 4 runs (186 to 188 atoms): 57 to 65 s each on one H100.", "r²SCAN single point, with a search for lower electronic states, in the DFT code, 6 runs (107 to 187 atoms): 40 to 94 s each on one H200.", "PBEsol single point, with a search for lower electronic states, in the DFT code, 6 runs (107 to 187 atoms): 21 to 45 s each on one H200.", "RPBE single point, with a search for lower electronic states, in the DFT code, 6 runs (107 to 187 atoms): 22 to 50 s each on one H200.", "r²SCAN relaxations of forms, paths and saddles in the DFT code, 6 runs (107 to 109 atoms): 380 to 1,306 s each on 8 vCPUs (AMD EPYC, Intel Xeon)."]}